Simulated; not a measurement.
{"series": "Adsorption of H2S on rutile TiO₂(110)", "what_changes": "how the surface is ended", "about": "These values are gathered from the members' own records, and the series may have further members that aren't given here. A pair of members is compared in the methods that have both. The methods disagree on it if two put it in opposite orders, each by more than any stated margin, and it's otherwise too close to tell if one is within that margin. Signs are counted likewise. A percentage is null where the mean size is within the margin. Agreement between methods doesn't show that they're right.", "quantities": [{"quantity": "adsorption energy, in eV", "methods_and_checks": ["Plane-wave PAW DFT, with one adsorbate in a periodic slab's cell. A learned potential proposed the poses, r²SCAN+rVV10 relaxed the best, and the other functionals took its lowest structure, which they relaxed again on metals and left as it was elsewhere, so another form may be lower in them. Each value is for the lowest structure found in which the adsorbate stays whole, counted from the clean slab and the free adsorbate, and is negative for binding. A member that reacted in every start, or in effect in its lowest structure, is missing. Reactions weren't searched for and no barrier was calculated, so a member with no remark on a lower product may be only metastable too. Members can also differ in their cell, as each one's coverage shows, and unlike surfaces in their slab's thickness and in how fully they're ended."], "members": [{"member": "bare rutile TiO₂(110)", "note": "0.9 per nm²; S bonded to the surface's Ti at 2.71 Å, hydrogen-bonded; its class is unchecked against measurements", "r²SCAN+rVV10": -0.82, "rev-vdW-DF2": -0.73, "RPBE-D3": -0.68, "HSE06-D3": -0.9, "ωB97M-V": -0.79}, {"member": "chlorinated rutile TiO₂(110), with 2.6 terminal Cl and 2.6 bridging Cl per nm²", "note": "0.9 per nm²; S bonded to the surface's Ti at 2.69 Å, hydrogen-bonded; its class is unchecked against measurements", "r²SCAN+rVV10": -0.92, "rev-vdW-DF2": -0.81, "RPBE-D3": -0.74, "HSE06-D3": -1.02, "ωB97M-V": -0.9}, {"member": "fluorinated rutile TiO₂(110), with 5.2 terminal F and 5.2 bridging F per nm²", "note": "0.9 per nm²; no bond to the surface; counted from a metastable form of the clean slab; its class is unchecked against measurements; its own record has a doubt", "r²SCAN+rVV10": -0.23, "rev-vdW-DF2": -0.21, "RPBE-D3": -0.23, "HSE06-D3": -0.27}], "agreement": {"margin": 0.05, "all methods": {"on_each_member's_sign": {"agree": 3, "disagree": 0}, "on_each_pair's_order": {"agree": 3, "disagree": 0}}, "rev-vdW-DF2 against r²SCAN+rVV10": {"on_each_member's_sign": {"agree": 3, "disagree": 0}, "on_each_pair's_order": {"agree": 3, "disagree": 0}, "mean_difference": 0.0733, "mean_absolute_difference_as_percent_of_the_mean_size": 11.2, "mean_absolute_difference_in_changes_between_members_as_percent_of_their_mean_size": 13.0}, "RPBE-D3 against r²SCAN+rVV10": {"on_each_member's_sign": {"agree": 3, "disagree": 0}, "on_each_pair's_order": {"agree": 3, "disagree": 0}, "mean_difference": 0.107, "mean_absolute_difference_as_percent_of_the_mean_size": 16.2, "mean_absolute_difference_in_changes_between_members_as_percent_of_their_mean_size": 26.1}, "HSE06-D3 against r²SCAN+rVV10": {"on_each_member's_sign": {"agree": 3, "disagree": 0}, "on_each_pair's_order": {"agree": 3, "disagree": 0}, "mean_difference": -0.0733, "mean_absolute_difference_as_percent_of_the_mean_size": 11.2, "mean_absolute_difference_in_changes_between_members_as_percent_of_their_mean_size": 8.7}, "ωB97M-V against r²SCAN+rVV10": {"on_each_member's_sign": {"agree": 2, "disagree": 0}, "on_each_pair's_order": {"agree": 1, "disagree": 0}, "mean_difference": 0.025, "mean_absolute_difference_as_percent_of_the_mean_size": 2.9, "mean_absolute_difference_in_changes_between_members_as_percent_of_their_mean_size": 10.0}}}]}